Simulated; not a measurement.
{"formula": "Sc2BiSb", "space_group": "P6_3/mmc", "property": "Bader charges", "method": {"name": "r²SCAN+rVV10, with Bader's analysis of the density", "program": "our DFT code", "known_error": "In our tests on over 100 crystals, our DFT code's and VASP's mean charges of an element differed by 0.01 e in the median, and by about 0.3 e at most, in perchlorates, where our DFT code's match a calculation with all the electrons."}, "notes": ["A Bader charge is not an oxidation state: in a salt it's usually smaller, and in an alloy it also counts how the atoms share the space.", "Our own script averages the atoms' charges, and gives any maximum of the density on a bond between two like atoms of a non-metal or metalloid to those atoms.", "Electrons between the atoms, as in an electride, count as an atom's unless the density has a maximum there.", "The values leave out spin–orbit coupling."], "values": {"mean_charges_e": {"Sc": 1.56, "Bi": -1.47, "Sb": -1.65}, "mean_basin_volumes_Å3": {"Sc": 12.5, "Bi": 40.5, "Sb": 39.2}}, "structure": {"cell": {"a": 4.19, "c": 13.775}, "sites": [["Sc", "4f", "1/3", "2/3", 0.6197], ["Bi", "2c", "1/3", "2/3", 0.25], ["Sb", "2a", 0, 0, 0]], "relaxed_in": "r²SCAN+rVV10", "starting_structure": "a guess, made by putting other elements into another crystal's structure, and relaxing or resizing it with learned potentials"}, "ground_state": {"method": "r²SCAN+rVV10", "program": "our DFT code", "energy_above_hull_meV_per_atom": 0, "magnetic_order": "none"}, "notes_on_the_results": {"notes": ["The remaining notes are on the crystal's structure and ground state.", "An estimate puts this formula's other structure higher. It rests on a stored DFT result in our DFT code's r²SCAN, shifted by a fit to the scale of our DFT code's r²SCAN+rVV10. Only the shift depends on a structure that a learned potential relaxed."]}, "run_times": {"this_property": ["Our DFT code, r²SCAN+rVV10 single point with Bader charges (8 atoms, 576 k-points): 23 s on 4 vCPUs (AMD EPYC)."]}}